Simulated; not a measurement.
{"material": "Pnnm CaBr₂(100) on P4/nmm Ba₂OTe(001)", "family": "junctions of semiconductors and insulators", "design": {"substrate": "Ba2OTe", "film": "CaBr2", "fit": 1}, "method": "One abrupt interface between two stoichiometric slabs in vacuum, at 0 K, with the film strained to the substrate. Indices are on the axes of each space group's standard setting. Each crystal was relaxed beforehand in r²SCAN+rVV10 in VASP. The learned potential PET-MAD ranked its faces and endings, and with D3 chose the arrangement, and but for magnetic metals and some other magnets set the film's thinning and inner displacements and each slab's far face, which DFT holds as they are. r²SCAN+rVV10 in our DFT code (PAW, 480 eV, dipole correction) relaxed up to 6 Å on each side of the interface, and the same atoms of each slab alone, for up to three pairs of endings. The values are those of the pair with the highest work of separation less the cost of its two cuts, which is the potential's less what the bare slabs gain in DFT. Band edges are those of the unstrained bulk crystals in HSE06, plus any spin–orbit shift from r²SCAN in VASP, lined up by the atoms' potentials in each slab's middle, and followed to the interface along any field there.", "check_against_measurements": {"summary": "The valence offsets were compared with published measurements on 103 pairs, whatever face was measured, and the conduction offsets on 40, many of them derived from measured gaps. They were 0.91 and 0.93 eV off (root mean square). Half of the valence offsets were within 0.38 eV, but 19 missed by over 1 eV, and the worst by 3.9 eV. Sorted afterwards, those with a face that is said to be made neutral by a partly filled plane, or with a warning of a field, did no better than predicting no change, and those with a gap of over 6 eV were about 1.2 eV off. The work and the dipole are unchecked. About a fifth of the library was added after this comparison: most of its magnets, ordered alloys and semimetals, every crystal of over 24 atoms, and those with Pr, Nd or a noble gas.", "properties": {"valence offset": {"bar": "missed, with a mean error in a change of 0.92 eV, against a bar of 0.35 and 1.76 for predicting no change", "least_change_taken_as_resolved": "0.95 eV"}, "conduction offset": {"bar": "missed, with a mean error in a change of 0.70 eV, against a bar of 0.35 and 1.42 for predicting no change", "least_change_taken_as_resolved": "0.95 eV"}}}, "warnings": ["Nothing tests how far the two crystals would react in time, or whether this interface could be grown. Other faces, endings or oxygen contents can give very different values."], "substrate": {"formula": "Ba2OTe", "space_group": "P4/nmm", "lattice_lengths_A": [5.042, 5.042, 9.982], "face": "(001)", "cells_in_the_ending": 1, "outer_planes_before_relaxing": "Ba, Te at 0.4 Å, O at 2.4 Å", "on_the_relaxed_bare_face": "each element's outermost atom lies at a depth of 0.0 Å for Ba, 0.3 Å for Te and 2.4 Å for O", "hse06_gap_eV": 2.42, "r2scan_rvv10_gap_without_spin_orbit_coupling_eV": 2.1, "spin_orbit_coupling_included": true, "bare_ionisation_energy_eV": 4.45, "bare_electron_affinity_eV": 2.03}, "film": {"formula": "CaBr2", "space_group": "Pnnm", "lattice_lengths_A": [6.596, 6.896, 4.333], "face": "(100)", "cells_in_the_ending": 1, "outer_planes_before_relaxing": "Br, Ca at 1.5 Å, Br at 3.0 Å", "on_the_relaxed_bare_face": "each element's outermost atom lies at a depth of 0.0 Å for Br and 1.6 Å for Ca", "note": "The lattice lengths are the unstrained crystal's, and the bare levels the strained film's.", "hse06_gap_eV": 5.89, "r2scan_rvv10_gap_without_spin_orbit_coupling_eV": 5.06, "spin_orbit_coupling_included": true, "bare_ionisation_energy_eV": 8.4, "bare_electron_affinity_eV": 2.52}, "fit": "5 cells of CaBr₂(100) on 6 of Ba₂OTe(001), with [012] along [120], in 152.5 Å² and 186 atoms; the film is strained by +4.1% and −1.9% in the plane and −0.6% along its normal", "values": {"valence_offset_eV": -4.04, "conduction_offset_eV": -0.57, "work_of_separation_J_per_m2": 0.14, "shortest_distance_across_A": 3.53, "interface_dipole_eV": -0.09, "alignment": "staggered (type II), with the lower conduction edge in CaBr₂ and the higher valence edge in Ba₂OTe"}, "standard_errors": {}, "definitions": {"valence_offset_eV": "The film's valence edge less the substrate's.", "conduction_offset_eV": "The film's conduction edge less the substrate's.", "work_of_separation_J_per_m2": "The energy to part the interface into two relaxed slabs, with the film still strained.", "shortest_distance_across_A": "The shortest distance between an atom of the substrate and one of the film.", "interface_dipole_eV": "How far joining raises the film's levels against the substrate's, from where a common vacuum level puts them."}, "search": ["the learned potential PET-MAD, with D3's dispersion, relaxed 32 placings, and has a work of separation of 0.20 J/m² for this one", "Ba₂OTe ends, before relaxing and in one cell of its face, in Ba, Te at 0.4 Å, O at 2.4 Å", "CaBr₂ ends, before relaxing and in one cell of its face, in Br, Ca at 1.5 Å, Br at 3.0 Å"], "other_endings": [], "bonding": "shortest distance across 3.53 Å (Br–Ba, the film's atom first); contacts within 1.17 times their covalent radii and 0.7 Å of both atoms' shortest: Br–Ba 2.0 per nm² at 3.53–3.74 Å", "structure": {"cell_A": [[5.042, 10.083, 0.0], [-10.083, 10.083, 0.0], [0.0, 0.0, 53.76]], "symbols": "Ba Te O Ba Ba O Te Ba Ba Te O Ba Ba O Te Ba Ba Te O Ba Ba O Te Ba Ba Te O Ba Ba O Te Ba Ba Te O Ba Ba O Te Ba Ba Te O Ba Ba O Te Ba Ba Te O Ba Ba O Te Ba Ba Te O Ba Ba O Te Ba Ba Te O Ba Ba O Te Ba Ba Te O Ba Ba O Te Ba Ba Te O Ba Ba O Te Ba Ba Te O Ba Ba O Te Ba Br Ca Br Br Ca Br Br Ca Br Br Ca Br Br Ca Br Br Ca Br Br Ca Br Br Ca Br Br Ca Br Br Ca Br Br Ca Br Br Ca Br Br Ca Br Br Ca Br Br Ca Br Br Ca Br Br Ca Br Br Ca Br Br Ca Br Br Ca Br Br Ca Br Br Ca Br Br Ca Br Br Ca Br Br Ca Br Br Ca Br Br Ca Br Br Ca Br Br Ca Br Br Ca Br", "substrate_atoms": 96, "positions_from_the_learned_potential_A": [[-5.04, 7.57, 7.15], [-2.52, 5.04, 7.47], [-5.04, 7.57, 9.53], [-0.01, 15.13, 10.44], [-2.53, 7.56, 10.43], [-2.52, 5.04, 11.32], [-5.04, 7.56, 13.4], [-2.52, 5.04, 13.75], [-5.04, 7.56, 17.07], [-2.52, 5.04, 17.42], [-5.04, 7.56, 19.51], [-5.04, 5.04, 20.43], [-2.52, 7.57, 20.44], [-2.53, 5.04, 21.31], [-5.04, 7.55, 23.33], [-2.51, 5.04, 23.75], [-5.04, 12.61, 7.15], [-2.52, 10.09, 7.47], [-5.04, 12.61, 9.53], [-5.05, 10.08, 10.44], [-2.53, 12.6, 10.43], [-2.52, 10.08, 11.32], [-5.04, 12.6, 13.4], [-2.52, 10.08, 13.75], [-5.04, 12.6, 17.07], [-2.52, 10.08, 17.42], [-5.04, 12.6, 19.51], [-5.06, 10.08, 20.43], [-2.52, 12.6, 20.42], [-2.54, 10.1, 21.33], [-5.09, 12.61, 23.31], [-2.54, 10.12, 23.74], [-5.04, 17.65, 7.15], [-2.52, 15.13, 7.47], [-5.04, 17.65, 9.53], [-5.05, 15.13, 10.44], [-2.53, 17.65, 10.43], [-2.52, 15.13, 11.32], [-5.04, 17.65, 13.4], [-2.52, 15.13, 13.75], [-5.04, 17.65, 17.07], [-2.52, 15.13, 17.42], [-5.04, 17.65, 19.51], [-5.06, 15.11, 20.44], [-2.53, 17.63, 20.43], [-2.52, 15.1, 21.32], [-5.03, 17.59, 23.27], [-2.52, 15.08, 23.73], [0.0, 2.52, 7.15], [-7.56, 10.09, 7.47], [0.0, 2.53, 9.53], [5.04, 10.08, 10.44], [-7.57, 12.6, 10.43], [-7.56, 10.08, 11.32], [0.0, 2.52, 13.4], [-7.56, 10.08, 13.75], [0.0, 2.52, 17.07], [-7.56, 10.08, 17.42], [0.0, 2.52, 19.51], [-5.05, 20.16, 20.42], [-7.58, 12.6, 20.44], [-7.57, 10.07, 21.29], [-0.0, 2.51, 23.33], [-7.59, 10.05, 23.73], [0.0, 7.57, 7.15], [-7.56, 15.13, 7.47], [0.0, 7.57, 9.53], [-0.01, 5.04, 10.44], [2.51, 7.56, 10.43], [2.52, 5.04, 11.32], [0.0, 7.56, 13.4], [2.52, 5.04, 13.75], [0.0, 7.56, 17.07], [2.52, 5.04, 17.42], [0.0, 7.56, 19.51], [-0.01, 5.05, 20.42], [2.52, 7.56, 20.43], [2.5, 5.04, 21.32], [-0.01, 7.61, 23.27], [2.49, 5.06, 23.74], [0.0, 12.61, 7.15], [2.52, 10.09, 7.47], [0.0, 12.61, 9.53], [-0.01, 10.08, 10.44], [2.51, 12.6, 10.43], [2.52, 10.08, 11.32], [-0.0, 12.6, 13.4], [2.52, 10.08, 13.75], [-0.0, 12.6, 17.07], [2.52, 10.08, 17.42], [-0.0, 12.6, 19.51], [0.0, 10.08, 20.44], [2.52, 12.6, 20.43], [2.53, 10.08, 21.31], [0.01, 12.58, 23.29], [2.54, 10.08, 23.74], [-6.42, 14.84, 46.61], [1.42, 4.19, 44.95], [2.97, 6.14, 43.33], [-7.59, 12.13, 43.37], [-5.15, 12.29, 41.73], [0.4, 6.23, 40.28], [-6.16, 14.3, 39.89], [1.39, 4.26, 38.45], [2.89, 6.31, 37.01], [-7.69, 12.36, 36.62], [-5.16, 12.32, 35.17], [0.4, 6.23, 33.73], [-6.16, 14.3, 33.34], [1.4, 4.23, 31.96], [-7.04, 16.14, 30.26], [-7.6, 12.27, 30.21], [-5.09, 12.24, 28.65], [0.32, 6.43, 27.23], [0.64, 10.81, 46.61], [-1.6, 10.24, 44.95], [-0.05, 12.19, 43.33], [-0.54, 8.1, 43.37], [1.91, 8.26, 41.73], [-2.63, 12.28, 40.28], [0.9, 10.27, 39.89], [-1.63, 10.31, 38.45], [-0.13, 12.36, 37.01], [-0.64, 8.33, 36.62], [1.9, 8.29, 35.17], [-2.63, 12.28, 33.73], [0.9, 10.27, 33.34], [-1.64, 10.29, 31.97], [0.01, 12.06, 30.22], [-0.61, 8.19, 30.28], [1.91, 8.21, 28.83], [-2.78, 12.81, 26.97], [-2.38, 16.86, 46.61], [-4.63, 16.29, 44.95], [-8.12, 8.15, 43.33], [-3.56, 14.15, 43.37], [-1.12, 14.31, 41.73], [-5.65, 18.33, 40.28], [-2.12, 16.32, 39.89], [-4.66, 16.36, 38.45], [-8.2, 8.33, 37.01], [-3.66, 14.38, 36.62], [-1.13, 14.34, 35.17], [-5.65, 18.33, 33.73], [-2.12, 16.32, 33.34], [-4.64, 16.33, 31.96], [-3.07, 18.17, 30.24], [-3.59, 14.22, 30.22], [-1.05, 14.23, 28.79], [3.96, 9.09, 27.01], [-0.37, 2.74, 46.61], [2.43, 12.26, 44.95], [-1.06, 4.12, 43.33], [3.5, 10.12, 43.37], [-9.19, 10.28, 41.73], [-3.63, 4.22, 40.28], [-0.1, 2.2, 39.89], [2.4, 12.32, 38.45], [-1.14, 4.3, 37.01], [3.4, 10.35, 36.62], [-9.19, 10.31, 35.17], [-3.63, 4.22, 33.73], [-0.1, 2.2, 33.34], [2.4, 12.29, 31.99], [-1.02, 3.96, 30.25], [3.47, 10.1, 30.43], [-9.24, 10.28, 28.82], [-3.81, 4.67, 27.07], [-3.39, 8.79, 46.61], [-5.63, 8.23, 44.95], [-4.09, 10.17, 43.33], [-4.57, 6.08, 43.37], [-2.13, 6.24, 41.73], [-6.66, 10.27, 40.28], [-3.13, 8.25, 39.89], [-5.67, 8.29, 38.45], [-4.17, 10.35, 37.01], [-4.67, 6.31, 36.62], [-2.13, 6.27, 35.17], [-6.66, 10.27, 33.73], [-3.13, 8.25, 33.34], [-5.67, 8.28, 31.95], [-4.06, 10.13, 30.24], [-4.59, 6.17, 30.27], [-2.05, 6.14, 28.8], [-6.91, 10.59, 27.13]], "relaxed_positions_A": [[-5.04, 7.57, 7.15], [-2.52, 5.04, 7.47], [-5.04, 7.57, 9.53], [-0.01, 15.13, 10.44], [-2.53, 7.56, 10.43], [-2.52, 5.04, 11.32], [-5.04, 7.56, 13.4], [-2.52, 5.04, 13.75], [-5.04, 7.56, 17.07], [-2.52, 5.04, 17.42], [-5.04, 7.56, 19.51], [-5.03, 5.04, 20.41], [-2.52, 7.57, 20.42], [-2.52, 5.04, 21.31], [-5.04, 7.55, 23.41], [-2.52, 5.03, 23.71], [-5.04, 12.61, 7.15], [-2.52, 10.09, 7.47], [-5.04, 12.61, 9.53], [-5.05, 10.08, 10.44], [-2.53, 12.6, 10.43], [-2.52, 10.08, 11.32], [-5.04, 12.6, 13.4], [-2.52, 10.08, 13.75], [-5.04, 12.6, 17.07], [-2.52, 10.08, 17.42], [-5.04, 12.6, 19.51], [-5.06, 10.08, 20.41], [-2.52, 12.6, 20.39], [-2.54, 10.1, 21.33], [-5.1, 12.62, 23.42], [-2.54, 10.12, 23.71], [-5.04, 17.65, 7.15], [-2.52, 15.13, 7.47], [-5.04, 17.65, 9.53], [-5.05, 15.13, 10.44], [-2.53, 17.65, 10.43], [-2.52, 15.13, 11.32], [-5.04, 17.65, 13.4], [-2.52, 15.13, 13.75], [-5.04, 17.65, 17.07], [-2.52, 15.13, 17.42], [-5.04, 17.65, 19.51], [-5.05, 15.12, 20.42], [-2.53, 17.63, 20.41], [-2.52, 15.1, 21.32], [-5.03, 17.59, 23.31], [-2.52, 15.08, 23.69], [0.0, 2.52, 7.15], [-7.56, 10.09, 7.47], [0.0, 2.53, 9.53], [5.04, 10.08, 10.44], [-7.57, 12.6, 10.43], [-7.56, 10.08, 11.32], [0.0, 2.52, 13.4], [-7.56, 10.08, 13.75], [0.0, 2.52, 17.07], [-7.56, 10.08, 17.42], [0.0, 2.52, 19.51], [-5.04, 20.16, 20.4], [-7.57, 12.6, 20.42], [-7.56, 10.07, 21.3], [0.0, 2.51, 23.42], [-7.58, 10.05, 23.71], [0.0, 7.57, 7.15], [-7.56, 15.13, 7.47], [0.0, 7.57, 9.53], [-0.01, 5.04, 10.44], [2.51, 7.56, 10.43], [2.52, 5.04, 11.32], [0.0, 7.56, 13.4], [2.52, 5.04, 13.75], [0.0, 7.56, 17.07], [2.52, 5.04, 17.42], [0.0, 7.56, 19.51], [-0.01, 5.05, 20.4], [2.52, 7.56, 20.41], [2.49, 5.04, 21.33], [-0.03, 7.61, 23.34], [2.48, 5.07, 23.71], [0.0, 12.61, 7.15], [2.52, 10.09, 7.47], [0.0, 12.61, 9.53], [-0.01, 10.08, 10.44], [2.51, 12.6, 10.43], [2.52, 10.08, 11.32], [0.0, 12.6, 13.4], [2.52, 10.08, 13.75], [0.0, 12.6, 17.07], [2.52, 10.08, 17.42], [0.0, 12.6, 19.51], [-0.0, 10.08, 20.42], [2.52, 12.6, 20.41], [2.54, 10.08, 21.31], [0.01, 12.58, 23.34], [2.54, 10.07, 23.7], [-6.41, 14.83, 46.58], [1.43, 4.19, 44.92], [2.98, 6.13, 43.3], [-7.58, 12.13, 43.34], [-5.14, 12.29, 41.7], [0.41, 6.23, 40.25], [-6.15, 14.29, 39.86], [1.4, 4.25, 38.42], [2.9, 6.31, 36.98], [-7.68, 12.36, 36.59], [-5.15, 12.32, 35.14], [0.41, 6.23, 33.7], [-6.15, 14.29, 33.31], [1.42, 4.23, 31.87], [-7.1, 16.27, 30.35], [-7.61, 12.34, 30.07], [-5.09, 12.23, 28.45], [0.41, 6.28, 27.26], [0.65, 10.8, 46.58], [-1.59, 10.24, 44.92], [-0.04, 12.18, 43.3], [-0.53, 8.09, 43.34], [1.92, 8.25, 41.7], [-2.62, 12.28, 40.25], [0.91, 10.26, 39.86], [-1.62, 10.3, 38.42], [-0.12, 12.36, 36.98], [-0.63, 8.32, 36.59], [1.91, 8.28, 35.14], [-2.62, 12.28, 33.7], [0.91, 10.26, 33.31], [-1.64, 10.29, 31.89], [-0.04, 12.18, 30.31], [-0.64, 8.25, 30.15], [1.9, 8.22, 28.69], [-2.67, 12.61, 26.99], [-2.38, 16.85, 46.58], [-4.62, 16.29, 44.92], [-8.11, 8.15, 43.3], [-3.55, 14.14, 43.34], [-1.11, 14.3, 41.7], [-5.64, 18.33, 40.25], [-2.11, 16.31, 39.86], [-4.65, 16.35, 38.42], [-8.19, 8.32, 36.98], [-3.65, 14.37, 36.59], [-1.12, 14.33, 35.14], [-5.64, 18.33, 33.7], [-2.11, 16.31, 33.31], [-4.63, 16.32, 31.87], [-3.13, 18.3, 30.31], [-3.63, 14.29, 30.07], [-1.03, 14.24, 28.63], [4.0, 9.01, 26.97], [-0.36, 2.73, 46.58], [2.44, 12.25, 44.92], [-1.05, 4.11, 43.3], [3.51, 10.11, 43.34], [-9.18, 10.27, 41.7], [-3.62, 4.21, 40.25], [-0.1, 2.19, 39.86], [2.41, 12.32, 38.42], [-1.13, 4.29, 36.98], [3.41, 10.34, 36.59], [-9.18, 10.3, 35.14], [-3.62, 4.21, 33.7], [-0.1, 2.19, 33.31], [2.42, 12.28, 31.91], [-1.07, 4.09, 30.34], [3.46, 10.15, 30.34], [-9.24, 10.31, 28.67], [-3.7, 4.49, 27.08], [-3.38, 8.78, 46.58], [-5.62, 8.22, 44.92], [-4.08, 10.16, 43.3], [-4.56, 6.08, 43.34], [-2.12, 6.24, 41.7], [-6.65, 10.26, 40.25], [-3.12, 8.24, 39.86], [-5.66, 8.28, 38.42], [-4.16, 10.34, 36.98], [-4.66, 6.31, 36.59], [-2.12, 6.27, 35.14], [-6.65, 10.26, 33.7], [-3.12, 8.24, 33.31], [-5.66, 8.28, 31.85], [-4.12, 10.26, 30.31], [-4.61, 6.22, 30.17], [-2.04, 6.14, 28.66], [-6.83, 10.38, 27.14]], "largest_force_eV_per_A": 0.067}, "run_times": ["structure search with the learned potential PET-MAD and D3 (186 atoms): 142 s on 16 vCPUs (Intel Xeon).", "r²SCAN+rVV10 potentials and edges of a bulk crystal in our DFT code, 2 runs (6 to 8 atoms): 4 to 6 s each on 16 vCPUs (AMD EPYC).", "HSE06 band edges of a bulk crystal in our DFT code, 2 runs (6 to 8 atoms): 7 to 8 s each on 16 vCPUs (AMD EPYC).", "r²SCAN+rVV10 relaxation of a slab in our DFT code, 3 runs (90 to 186 atoms): 41 to 2,032 s each on 16 vCPUs (AMD EPYC).", "r²SCAN+rVV10 single point of a slab in our DFT code, 3 runs (90 to 186 atoms): 21 to 321 s each on 16 vCPUs (AMD EPYC, Intel Xeon)."]}